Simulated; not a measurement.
{"property": "segregation of a dopant, solute or vacancy to a planar fault", "host": "NiAl", "host_structure": "B2", "fault": "antiphase boundary on (1 1 0), with a shift of 1/2[1 -1 1]", "guest": "Ga on a site of Al", "series": ["Guests on sites of Al at the antiphase boundary on (1 1 0), with a shift of 1/2[1 -1 1] in B2 NiAl"], "definition": "A segregation energy is that of the cell with the guest at a site, less that with it at the reference, 11.2 Å from the fault's middle. A negative one means that the fault binds the guest. As the clean fault relaxed, its two sides moved 0.8 Å sideways from the ideal structure's.", "method": "r²SCAN, with plane waves and PAW, in a fixed periodic cell of 144 sites, in which the faults lie 24 Å apart and the guest 8.1 Å from its images. The learned potential PET-MAD, which knows no charge, relaxed 15 starts, with the guest or its neighbours pushed off each site. r²SCAN relaxed every atom, from each ideal site, keeping each start's symmetry. The plane waves faded out smoothly about a cutoff of 480 eV, with Gaussian smearing of 0.2 eV, and energies are taken to zero width. It was relaxed on 3×3×1 k-points, and its energy is on 9×8×2. The DFT code's search for lower electronic states ran on each final structure, on the coarser mesh, and included magnetic ones. PBEsol and RPBE repeated the main sites as single points on r²SCAN's structures, at 360 and 360 eV. The structures were scaled by 0.999 for PBEsol and 1.018 for RPBE, which brings the pure host to that functional's own volume. There is no spin–orbit coupling, and no vibration or temperature. Neighbours are listed out to 3.03 Å, or to 1.22 times the nearest one's distance if that is more.", "known_errors": "These segregation energies haven't been checked against measurements. Wider or longer cells, or denser k-meshes, moved the energies of ten substitutional solutes in nonmagnetic elemental metals by 0.005 eV (5%) on average, and at most by 0.02. Larger cells weren't tried in compounds. A search with three times the starts and no symmetry changed one of 13 cases drawn at random, none of them an interstitial, by over 0.01 eV. That was Ni in TiN, by 0.06, which can leave its site in several directions. A metal's expansion is an estimate, corrected by the finer mesh's stress and a guessed stiffness, and can differ by 0.05 Å from its relaxed structure's.", "segregation_energy_on_the_site_nearest_the_fault's_middle_eV": {"r2SCAN": -0.123, "PBEsol": -0.123, "RPBE": -0.12}, "agreement": "The methods agree on the sign. They span 0.003, or 2% of their mean size.", "sites": [{"height_ang": -1.08, "segregation_energy_eV": {"r2SCAN": -0.123, "PBEsol": -0.123, "RPBE": -0.12}, "r2SCAN": {"without_the_guest": {"neighbours_ang": "2 Ni at 2.449, 2 Ni at 2.477, 2 Ni at 2.484, 1 Ni at 2.497, 2 Al at 2.736, 2 Al at 2.827, 2 Al at 2.864", "bader_charge_e": 1.84}, "neighbours_ang": "2 Ni at 2.463, 2 Ni at 2.476, 3 Ni at 2.492, 2 Al at 2.730, 2 Al at 2.838, 2 Al at 2.872", "move_off_the_site_ang": 0.01, "bader_charge_e": 0.05, "segregation_on_the_coarser_mesh_eV": -0.118}}, {"height_ang": -3.05, "segregation_energy_eV": {"r2SCAN": 0.011, "PBEsol": 0.009, "RPBE": 0.009}, "r2SCAN": {"without_the_guest": {"neighbours_ang": "2 Ni at 2.468, 6 Ni at 2.481, 2 Al at 2.827, 3 Al at 2.863, 1 Al at 2.890", "bader_charge_e": 1.96}, "neighbours_ang": "2 Ni at 2.466, 6 Ni at 2.483, 2 Al at 2.835, 3 Al at 2.871, 1 Al at 2.904", "move_off_the_site_ang": 0.01, "bader_charge_e": 0.19, "segregation_on_the_coarser_mesh_eV": 0.018}}, {"height_ang": -5.09, "segregation_energy_eV": {"r2SCAN": -0.007}, "r2SCAN": {"without_the_guest": {"neighbours_ang": "4 Ni at 2.478, 4 Ni at 2.482, 3 Al at 2.859, 2 Al at 2.864, 1 Al at 2.890", "bader_charge_e": 1.93}, "neighbours_ang": "2 Ni at 2.476, 5 Ni at 2.483, 1 Ni at 2.487, 2 Al at 2.864, 3 Al at 2.872, 1 Al at 2.902", "move_off_the_site_ang": 0.01, "bader_charge_e": 0.17, "segregation_on_the_coarser_mesh_eV": -0.003}}, {"height_ang": -9.14, "segregation_energy_eV": {"r2SCAN": 0.003}, "r2SCAN": {"without_the_guest": {"neighbours_ang": "8 Ni at 2.479, 5 Al at 2.864, 1 Al at 2.869", "bader_charge_e": 1.94}, "neighbours_ang": "6 Ni at 2.479, 2 Ni at 2.483, 5 Al at 2.872, 1 Al at 2.882", "move_off_the_site_ang": 0.0, "bader_charge_e": 0.18, "segregation_on_the_coarser_mesh_eV": 0.003}}, {"height_ang": -11.16, "role": "the reference", "stands_at_eV": 0.0, "r2SCAN": {"without_the_guest": {"neighbours_ang": "8 Ni at 2.481, 6 Al at 2.864", "bader_charge_e": 1.94}, "neighbours_ang": "8 Ni at 2.482, 6 Al at 2.873", "move_off_the_site_ang": 0.0, "bader_charge_e": 0.18}}], "relaxation_volume_at_the_reference_from_the_cell's_pressure_r2SCAN_ang3": 0.3, "clean_fault_r2SCAN": {"energy_mJ_per_m2": 550, "expansion_along_the_normal_ang": 0.09, "volume_for_each_site_ang3": 11.79}, "perfect_crystal_r2SCAN": {"space_group": "Pm-3m (221)", "unstrained_cell_to_which_the_indices_refer": {"a_ang": 2.864, "b_ang": 2.864, "c_ang": 2.864, "alpha": 90.0, "beta": 90.0, "gamma": 90.0}, "bulk_modulus_at_fixed_shape_and_sites_GPa": 176}, "structures_r2SCAN": {"about": "The atoms are those nearest the guest, in Å from it, with z along the fault's normal.", "cell_ang": [[0.0, 8.1, 0.0], [-8.592, 0.0, 0.0], [-1.432, -2.842, 24.389]], "at_a_height_of_-1.08_ang": ["Ga 0.000 0.000 0.000", "Ni 1.436 -0.001 -2.001", "Ni -1.436 -0.001 -2.001", "Ni -1.434 2.017 0.027", "Ni 1.436 2.017 0.027", "Ni 0.001 1.243 2.159", "Ni -1.435 -2.037 0.028", "Ni 1.436 -2.037 0.029", "Al -1.430 -0.793 2.185", "Al 1.433 -0.793 2.186", "Al 0.000 -2.029 -1.983", "Al 0.000 2.028 -1.986", "Al -2.871 -0.003 -0.009", "Al 2.872 -0.003 -0.009", "Ni 0.001 -2.816 2.158", "Ni -2.864 1.236 2.152", "Ni 2.867 1.236 2.152", "Al 0.000 0.021 -4.022", "Al 2.864 -2.027 -1.981", "Al 2.865 2.025 -1.982", "Al -2.864 -2.027 -1.981", "Al -2.864 2.025 -1.982", "Al 0.000 4.047 -0.006", "Al -1.432 3.256 2.187", "Al 1.435 3.256 2.187", "Ni 0.002 -0.797 4.169", "Ni -2.861 -2.812 2.152", "Ni 2.863 -2.812 2.152", "Al -1.431 1.229 4.159", "Al 1.434 1.229 4.159"], "at_the_reference": ["Ga 0.000 0.000 0.000", "Ni -1.433 -2.025 0.002", "Ni 1.432 2.026 0.003", "Ni 1.433 -2.025 0.002", "Ni -1.433 2.026 0.002", "Ni -1.433 -0.002 2.028", "Ni 1.433 -0.002 2.028", "Ni 1.433 0.000 -2.029", "Ni -1.433 0.000 -2.029", "Al 2.872 0.000 0.000", "Al -2.872 0.000 0.000", "Al 0.000 2.031 2.032", "Al 0.000 -2.031 -2.032", "Al 0.000 2.032 -2.032", "Al 0.000 -2.032 2.032", "Al 0.000 -4.050 0.000", "Al 2.864 2.025 2.026", "Al 2.864 -2.025 -2.026", "Al -2.864 2.025 2.026", "Al -2.864 2.026 -2.026", "Al -2.864 -2.025 -2.026", "Al 0.000 0.001 -4.052", "Al 2.864 2.026 -2.026", "Al 2.864 -2.027 2.026", "Al -2.864 -2.027 2.026", "Al -0.001 0.005 4.056"]}, "run_times": ["r²SCAN relaxation of the perfect crystal, in the DFT code (2 atoms): 16 s on 8 vCPUs (AMD EPYC).", "a search of a boundary's structures on the learned potential PET-MAD (24 atoms): 40 s on 16 vCPUs (AMD EPYC).", "r²SCAN relaxation of a fault, with single points of it and of the perfect crystal, in the DFT code (24 atoms): 543 s on 16 vCPUs (AMD EPYC).", "a search of a guest's sites and forms on the learned potential PET-MAD (144 atoms): 57 s on 16 vCPUs (AMD EPYC).", "r²SCAN runs of the wide cell without a guest, in the DFT code, 2 runs (144 atoms): 376 to 497 s each on 16 vCPUs (AMD EPYC).", "r²SCAN relaxation and single point of a guest at one site, in the DFT code, 5 runs (144 atoms): 847 to 1,597 s each on 32 vCPUs (AMD EPYC, Intel Xeon).", "PBEsol search for the perfect crystal's volume, in the DFT code (2 atoms): 5 s on 8 vCPUs (AMD EPYC).", "PBEsol single points on r²SCAN's structures, in the DFT code, 3 runs (144 atoms): 553 to 638 s each on 16 vCPUs (AMD EPYC, Intel Xeon).", "RPBE search for the perfect crystal's volume, in the DFT code (2 atoms): 7 s on 8 vCPUs (AMD EPYC).", "RPBE single points on r²SCAN's structures, in the DFT code, 3 runs (144 atoms): 739 to 1,331 s each on 16 vCPUs (AMD EPYC, Intel Xeon)."]}